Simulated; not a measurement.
{"material": "I4/mmm Ca₂ZnN₂(001) on R-3m Bi₂Se₃(0001)", "family": "junctions of semiconductors and insulators", "design": {"substrate": "Bi2Se3", "film": "Ca2ZnN2", "fit": 1}, "method": "One abrupt interface between two stoichiometric slabs in vacuum, at 0 K, with the film strained to the substrate. Indices are on the axes of each space group's standard setting. Each crystal was relaxed beforehand in r²SCAN+rVV10 in VASP. The learned potential PET-MAD ranked its faces and endings, and with D3 chose the arrangement, and but for magnetic metals and some other magnets set the film's thinning and inner displacements and each slab's far face, which DFT holds as they are. r²SCAN+rVV10 in our DFT code (PAW, 480 eV, dipole correction) relaxed up to 6 Å on each side of the interface, and the same atoms of each slab alone, for up to three pairs of endings. The values are those of the pair with the highest work of separation less the cost of its two cuts, which is the potential's less what the bare slabs gain in DFT. Band edges are those of the unstrained bulk crystals in HSE06, plus any spin–orbit shift, lined up by the atoms' potentials in each slab's middle, and followed to the interface along any field there. The spin–orbit shifts of Bi₂Se₃ are HSE06's own, on that build. They're how far the whole zone's edges move, against the mean potential, when the coupling is turned on. The spin–orbit shifts of Ca₂ZnN₂ are from r²SCAN in VASP.", "check_against_measurements": {"summary": "The valence offsets were compared with published measurements on 103 pairs, whatever face was measured, and the conduction offsets on 40, many of them derived from measured gaps. They were 0.91 and 0.93 eV off (root mean square). Half of the valence offsets were within 0.38 eV, but 19 missed by over 1 eV, and the worst by 3.9 eV. Sorted afterwards, those with a face that is said to be made neutral by a partly filled plane, or with a warning of a field, did no better than predicting no change, and those with a gap of over 6 eV were about 1.2 eV off. The work and the dipole are unchecked. About a fifth of the library was added after this comparison: most of its magnets, ordered alloys and semimetals, every crystal of over 24 atoms, and those with Pr, Nd or a noble gas.", "properties": {"valence offset": {"bar": "missed, with a mean error in a change of 0.92 eV, against a bar of 0.35 and 1.76 for predicting no change", "least_change_taken_as_resolved": "0.95 eV"}, "conduction offset": {"bar": "missed, with a mean error in a change of 0.70 eV, against a bar of 0.35 and 1.42 for predicting no change", "least_change_taken_as_resolved": "0.95 eV"}}}, "known_limit": "Our DFT code often warns that a k-mesh, which is shifted off Γ, lacks the crystal's symmetry. For 107 bulk crystals with that warning, the HSE06 gaps were within 0.1 eV of VASP's. Its effect on the slabs is untested.", "warnings": ["Nothing tests how far the two crystals would react in time, or whether this interface could be grown. Other faces, endings or oxygen contents can give very different values."], "caution": "Some of these results are doubtful; see the notes after them.", "substrate": {"formula": "Bi2Se3", "space_group": "R-3m", "lattice_lengths_A": [4.148, 4.148, 29.205], "face": "(0001)", "cells_in_the_ending": 1, "outer_planes_before_relaxing": "Se, Bi at 1.6 Å", "on_the_relaxed_bare_face": "each element's outermost atom lies at a depth of 0.0 Å for Se and 1.5 Å for Bi", "hse06_gap_eV": null, "r2scan_rvv10_gap_without_spin_orbit_coupling_eV": 0.57, "spin_orbit_coupling_included": true, "bare_ionisation_energy_eV": null, "bare_electron_affinity_eV": null}, "film": {"formula": "Ca2ZnN2", "space_group": "I4/mmm", "lattice_lengths_A": [3.563, 3.563, 12.53], "face": "(001)", "cells_in_the_ending": 1, "outer_planes_before_relaxing": "CaN, Zn at 2.0 Å", "on_the_relaxed_bare_face": "each element's outermost atom lies at a depth of 0.0 Å for Ca, 0.2 Å for N and 2.1 Å for Zn", "note": "The lattice lengths are the unstrained crystal's, and the bare levels the strained film's.", "hse06_gap_eV": 1.6, "r2scan_rvv10_gap_without_spin_orbit_coupling_eV": 0.94, "spin_orbit_coupling_included": true, "bare_ionisation_energy_eV": 2.38, "bare_electron_affinity_eV": 0.79}, "fit": "6 cells of Ca₂ZnN₂(001) on 5 of Bi₂Se₃(0001), with [100] along [10-10], in 74.5 Å² and 195 atoms; the film is strained by +0.8% and −3.0% in the plane and +0.5% along its normal", "values": {"valence_offset_eV": null, "conduction_offset_eV": null, "work_of_separation_J_per_m2": 0.69, "shortest_distance_across_A": 3.03, "interface_dipole_eV": null, "alignment": null}, "standard_errors": {"valence_offset_eV": null, "conduction_offset_eV": null, "interface_dipole_eV": null}, "definitions": {"valence_offset_eV": "The film's valence edge less the substrate's.", "conduction_offset_eV": "The film's conduction edge less the substrate's.", "work_of_separation_J_per_m2": "The energy to part the interface into two relaxed slabs, with the film still strained.", "shortest_distance_across_A": "The shortest distance between an atom of the substrate and one of the film.", "interface_dipole_eV": "How far joining raises the film's levels against the substrate's, from where a common vacuum level puts them.", "standard_errors": "Rough allowances for tied endings, a field in a slab, charge in r²SCAN's bands or a semimetal's gap on the k-mesh. They aren't statistical, and leave out the method's own error."}, "search": ["the learned potential PET-MAD, with D3's dispersion, relaxed 32 placings, and has a work of separation of 0.76 J/m² for this one", "Bi₂Se₃ ends, before relaxing and in one cell of its face, in Se, Bi at 1.6 Å", "Ca₂ZnN₂ ends, before relaxing and in one cell of its face, in CaN, Zn at 2.0 Å"], "other_endings": [], "bonding": "shortest distance across 3.03 Å (Ca–Se, the film's atom first); contacts within 1.17 times their covalent radii and 0.7 Å of both atoms' shortest: Ca–Se 8.1 per nm² at 3.03–3.45 Å", "structure": {"cell_A": [[0.0, 7.184, 0.0], [-10.369, -3.592, 0.0], [0.0, 0.0, 67.2]], "symbols": "Se Bi Se Bi Se Se Bi Se Bi Se Se Bi Se Bi Se Se Bi Se Bi Se Se Bi Se Bi Se Se Bi Se Bi Se Se Bi Se Bi Se Se Bi Se Bi Se Se Bi Se Bi Se Se Bi Se Bi Se Se Bi Se Bi Se Se Bi Se Bi Se Se Bi Se Bi Se Se Bi Se Bi Se Se Bi Se Bi Se Ca N Zn N Ca Ca N Zn N Ca Ca N Zn N Ca Ca N Zn N Ca Ca N Zn N Ca Ca N Zn N Ca Ca N Zn N Ca Ca N Zn N Ca Ca N Zn N Ca Ca N Zn N Ca Ca N Zn N Ca Ca N Zn N Ca Ca N Zn N Ca Ca N Zn N Ca Ca N Zn N Ca Ca N Zn N Ca Ca N Zn N Ca Ca N Zn N Ca Ca N Zn N Ca Ca N Zn N Ca Ca N Zn N Ca Ca N Zn N Ca Ca N Zn N Ca Ca N Zn N Ca", "substrate_atoms": 75, "positions_from_the_learned_potential_A": [[-6.21, 3.6, 7.4], [-6.22, 1.2, 8.94], [-8.29, 2.4, 10.87], [-8.3, 0.0, 12.79], [-6.22, 1.2, 14.35], [-8.3, 2.39, 17.1], [-8.3, 0.0, 18.66], [-6.22, 1.2, 20.59], [-8.3, 2.39, 22.53], [-8.3, 0.0, 24.09], [-6.22, 1.2, 26.83], [-8.3, 2.39, 28.39], [-8.29, -0.0, 30.39], [-6.23, 1.16, 32.23], [-8.29, 2.38, 33.85], [-2.07, 3.6, 7.4], [-2.07, 1.2, 8.94], [-4.14, 2.4, 10.87], [-4.15, 0.0, 12.79], [-2.07, 1.2, 14.35], [-4.15, 2.39, 17.1], [-4.15, 0.0, 18.66], [-2.07, 1.2, 20.59], [-4.15, 2.39, 22.53], [-4.15, 0.0, 24.09], [-2.07, 1.2, 26.83], [-4.15, 2.39, 28.39], [-4.16, -0.0, 30.39], [-2.11, 1.16, 32.24], [-4.16, 2.38, 33.86], [-4.14, 0.01, 7.4], [-4.14, 4.8, 8.94], [-6.22, -1.19, 10.87], [-6.22, 3.59, 12.79], [-4.15, 4.79, 14.35], [-6.22, -1.2, 17.1], [-6.22, 3.59, 18.66], [-4.15, 4.79, 20.59], [-6.22, -1.2, 22.53], [-6.22, 3.59, 24.09], [-4.15, 4.79, 26.83], [-6.22, -1.2, 28.39], [-6.23, 3.59, 30.38], [-4.15, 4.74, 32.26], [-6.23, -1.22, 33.78], [-8.29, 0.01, 7.4], [-8.29, -2.39, 8.94], [-10.36, -1.19, 10.87], [-0.0, 0.0, 12.79], [-8.3, -2.39, 14.35], [-0.0, 2.39, 17.1], [-0.0, 0.0, 18.66], [-8.3, -2.39, 20.59], [-0.0, 2.39, 22.53], [-10.37, -3.59, 24.09], [-8.3, -2.39, 26.83], [-0.0, 2.39, 28.39], [-0.02, -0.0, 30.39], [-8.32, -2.44, 32.26], [-0.02, 2.38, 33.8], [-10.36, -3.59, 7.4], [-10.36, 1.2, 8.94], [-2.07, 5.99, 10.87], [-2.07, 3.59, 12.79], [-10.37, 1.2, 14.35], [-2.07, 5.99, 17.1], [-2.07, 3.59, 18.66], [-0.0, 4.79, 20.59], [-2.07, 5.99, 22.53], [-2.07, 3.59, 24.09], [-0.0, 4.79, 26.83], [-2.07, 5.99, 28.39], [-2.07, 3.59, 30.38], [-10.35, 1.16, 32.24], [-2.07, 5.97, 33.79], [-4.39, 0.68, 59.8], [-6.13, 2.48, 59.55], [-6.12, 2.48, 57.72], [-6.12, 2.48, 55.9], [-4.39, 0.68, 55.69], [-6.12, 2.48, 53.51], [-7.85, 4.27, 53.29], [-4.39, 0.68, 51.47], [-4.39, 0.68, 49.64], [-6.12, 2.48, 49.42], [-4.39, 0.68, 47.22], [-6.12, 2.48, 47.0], [-6.12, 2.48, 45.17], [-6.12, 2.48, 43.34], [-4.39, 0.68, 43.12], [-6.12, 2.48, 40.93], [-7.85, 4.27, 40.76], [-4.4, 0.7, 38.93], [-4.41, 0.69, 37.13], [-6.14, 2.47, 36.68], [-4.39, 4.28, 59.8], [-6.13, -1.11, 59.55], [-6.12, -1.11, 57.72], [-6.12, -1.12, 55.9], [-4.39, 4.27, 55.69], [-6.12, -1.11, 53.51], [-7.85, 0.68, 53.29], [-4.39, 4.27, 51.47], [-4.39, 4.27, 49.64], [-6.12, -1.11, 49.42], [-4.39, 4.27, 47.22], [-6.12, -1.11, 47.0], [-6.12, -1.11, 45.17], [-6.12, -1.11, 43.34], [-4.39, 4.27, 43.12], [-6.12, -1.11, 40.93], [-7.85, 0.68, 40.76], [-4.4, 4.26, 38.93], [-4.42, 4.27, 37.13], [-6.14, -1.12, 36.8], [-7.85, 0.68, 59.8], [-9.58, 2.48, 59.55], [-9.58, 2.48, 57.72], [-9.58, 2.48, 55.9], [-7.85, 0.68, 55.69], [-9.58, 2.48, 53.51], [-0.94, 0.68, 53.29], [-7.85, 0.68, 51.47], [-7.85, 0.68, 49.64], [-9.58, 2.48, 49.42], [-7.85, 0.68, 47.22], [-9.58, 2.48, 47.0], [-9.58, 2.48, 45.17], [-9.58, 2.48, 43.34], [-7.85, 0.68, 43.12], [-9.58, 2.48, 40.93], [-0.93, 0.68, 40.76], [-7.85, 0.7, 38.93], [-7.86, 0.69, 37.13], [-9.6, 2.49, 36.73], [-7.85, 4.28, 59.8], [-9.58, -1.11, 59.55], [-9.58, -1.11, 57.72], [-9.58, -1.12, 55.9], [-7.85, 4.27, 55.69], [-9.58, -1.11, 53.51], [-0.94, 4.27, 53.29], [-7.85, 4.27, 51.47], [-7.85, 4.27, 49.64], [-9.58, -1.11, 49.42], [-7.85, 4.27, 47.22], [-9.58, -1.11, 47.0], [-9.58, -1.11, 45.17], [-9.58, -1.11, 43.34], [-7.85, 4.27, 43.12], [-9.58, -1.11, 40.93], [-0.94, 4.27, 40.76], [-7.86, 4.26, 38.93], [-7.87, 4.27, 37.13], [-9.59, -1.1, 36.77], [-0.94, 4.28, 59.8], [-2.67, 6.07, 59.55], [-2.66, 6.07, 57.72], [-2.66, 6.07, 55.9], [-0.94, 4.27, 55.69], [-2.67, 6.07, 53.51], [-4.39, 0.68, 53.29], [-0.94, 4.27, 51.47], [-0.94, 4.27, 49.64], [-2.67, 6.07, 49.42], [-0.94, 4.27, 47.22], [-2.67, 6.07, 47.0], [-2.67, 6.07, 45.17], [-2.67, 6.07, 43.34], [-0.94, 4.27, 43.12], [-2.67, 6.07, 40.93], [-4.39, 0.68, 40.76], [-0.94, 4.27, 38.93], [-0.95, 4.28, 37.13], [-2.68, 6.07, 36.78], [-0.94, 0.68, 59.8], [-2.67, 2.48, 59.55], [-2.66, 2.48, 57.72], [-2.66, 2.48, 55.9], [-0.94, 0.68, 55.69], [-2.67, 2.48, 53.51], [-4.39, 4.27, 53.29], [-0.94, 0.68, 51.47], [-0.94, 0.68, 49.64], [-2.67, 2.48, 49.42], [-0.94, 0.68, 47.22], [-2.67, 2.48, 47.0], [-2.67, 2.48, 45.17], [-2.67, 2.48, 43.34], [-0.94, 0.68, 43.12], [-2.66, 2.48, 40.93], [-4.39, 4.27, 40.76], [-0.94, 0.69, 38.93], [-0.96, 0.69, 37.13], [-2.68, 2.48, 36.71]], "relaxed_positions_A": [[-6.21, 3.6, 7.4], [-6.22, 1.2, 8.94], [-8.29, 2.4, 10.87], [-8.3, 0.0, 12.79], [-6.22, 1.2, 14.35], [-8.3, 2.39, 17.1], [-8.3, 0.0, 18.66], [-6.22, 1.2, 20.59], [-8.3, 2.39, 22.53], [-8.3, 0.0, 24.09], [-6.22, 1.2, 26.83], [-8.3, 2.39, 28.39], [-8.29, -0.0, 30.38], [-6.22, 1.17, 32.2], [-8.29, 2.39, 33.82], [-2.07, 3.6, 7.4], [-2.07, 1.2, 8.94], [-4.14, 2.4, 10.87], [-4.15, 0.0, 12.79], [-2.07, 1.2, 14.35], [-4.15, 2.39, 17.1], [-4.15, 0.0, 18.66], [-2.07, 1.2, 20.59], [-4.15, 2.39, 22.53], [-4.15, 0.0, 24.09], [-2.07, 1.2, 26.83], [-4.15, 2.39, 28.39], [-4.16, -0.0, 30.38], [-2.1, 1.17, 32.21], [-4.16, 2.39, 33.83], [-4.14, 0.01, 7.4], [-4.14, 4.8, 8.94], [-6.22, -1.19, 10.87], [-6.22, 3.59, 12.79], [-4.15, 4.79, 14.35], [-6.22, -1.2, 17.1], [-6.22, 3.59, 18.66], [-4.15, 4.79, 20.59], [-6.22, -1.2, 22.53], [-6.22, 3.59, 24.09], [-4.15, 4.79, 26.83], [-6.22, -1.2, 28.39], [-6.23, 3.59, 30.37], [-4.14, 4.75, 32.24], [-6.23, -1.21, 33.76], [-8.29, 0.01, 7.4], [-8.29, -2.39, 8.94], [-10.36, -1.19, 10.87], [0.0, 0.0, 12.79], [-8.3, -2.39, 14.35], [0.0, 2.39, 17.1], [0.0, 0.0, 18.66], [-8.3, -2.39, 20.59], [0.0, 2.39, 22.53], [-10.37, -3.59, 24.09], [-8.3, -2.39, 26.83], [0.0, 2.39, 28.39], [-0.02, -0.0, 30.37], [-8.31, -2.43, 32.23], [-0.02, 2.39, 33.79], [-10.36, -3.59, 7.4], [-10.36, 1.2, 8.94], [-2.07, 5.99, 10.87], [-2.07, 3.59, 12.79], [-10.37, 1.2, 14.35], [-2.07, 5.99, 17.1], [-2.07, 3.59, 18.66], [0.0, 4.79, 20.59], [-2.07, 5.99, 22.53], [-2.07, 3.59, 24.09], [0.0, 4.79, 26.83], [-2.07, 5.99, 28.39], [-2.06, 3.59, 30.37], [-10.34, 1.17, 32.22], [-2.07, 5.98, 33.78], [-4.4, 0.68, 59.81], [-6.13, 2.48, 59.56], [-6.12, 2.48, 57.73], [-6.12, 2.48, 55.91], [-4.4, 0.68, 55.7], [-6.13, 2.48, 53.52], [-7.85, 4.27, 53.3], [-4.4, 0.68, 51.48], [-4.4, 0.68, 49.65], [-6.12, 2.48, 49.43], [-4.4, 0.68, 47.23], [-6.13, 2.48, 47.01], [-6.12, 2.48, 45.18], [-6.12, 2.48, 43.35], [-4.4, 0.68, 43.13], [-6.13, 2.48, 40.93], [-7.85, 4.27, 40.74], [-4.4, 0.7, 38.92], [-4.41, 0.69, 37.11], [-6.13, 2.48, 36.67], [-4.4, 4.28, 59.81], [-6.13, -1.11, 59.56], [-6.12, -1.11, 57.73], [-6.12, -1.12, 55.91], [-4.4, 4.27, 55.7], [-6.13, -1.11, 53.52], [-7.85, 0.68, 53.3], [-4.4, 4.27, 51.48], [-4.4, 4.27, 49.65], [-6.12, -1.11, 49.43], [-4.4, 4.27, 47.23], [-6.13, -1.11, 47.01], [-6.12, -1.11, 45.18], [-6.12, -1.11, 43.35], [-4.4, 4.27, 43.13], [-6.13, -1.11, 40.93], [-7.85, 0.68, 40.75], [-4.4, 4.26, 38.92], [-4.41, 4.27, 37.11], [-6.13, -1.11, 36.78], [-7.85, 0.68, 59.81], [-9.58, 2.48, 59.56], [-9.58, 2.48, 57.73], [-9.58, 2.48, 55.91], [-7.85, 0.68, 55.7], [-9.58, 2.48, 53.52], [-0.94, 0.68, 53.3], [-7.85, 0.68, 51.48], [-7.85, 0.68, 49.65], [-9.58, 2.48, 49.43], [-7.85, 0.68, 47.23], [-9.58, 2.48, 47.01], [-9.58, 2.48, 45.18], [-9.58, 2.48, 43.35], [-7.85, 0.68, 43.13], [-9.58, 2.48, 40.93], [-0.94, 0.68, 40.75], [-7.86, 0.7, 38.92], [-7.86, 0.69, 37.11], [-9.59, 2.48, 36.71], [-7.85, 4.28, 59.81], [-9.58, -1.11, 59.56], [-9.58, -1.11, 57.73], [-9.58, -1.12, 55.91], [-7.85, 4.27, 55.7], [-9.58, -1.11, 53.52], [-0.94, 4.27, 53.3], [-7.85, 4.27, 51.48], [-7.85, 4.27, 49.65], [-9.58, -1.11, 49.43], [-7.85, 4.27, 47.23], [-9.58, -1.11, 47.01], [-9.58, -1.11, 45.18], [-9.58, -1.11, 43.35], [-7.85, 4.27, 43.13], [-9.58, -1.11, 40.93], [-0.94, 4.27, 40.75], [-7.86, 4.26, 38.92], [-7.86, 4.27, 37.11], [-9.59, -1.11, 36.75], [-0.94, 4.28, 59.81], [-2.67, 6.07, 59.56], [-2.67, 6.07, 57.73], [-2.67, 6.07, 55.91], [-0.94, 4.27, 55.7], [-2.67, 6.07, 53.52], [-4.4, 0.68, 53.3], [-0.94, 4.27, 51.48], [-0.94, 4.27, 49.65], [-2.67, 6.07, 49.43], [-0.94, 4.27, 47.23], [-2.67, 6.07, 47.01], [-2.67, 6.07, 45.18], [-2.67, 6.07, 43.35], [-0.94, 4.27, 43.13], [-2.67, 6.07, 40.93], [-4.4, 0.68, 40.75], [-0.94, 4.27, 38.92], [-0.95, 4.28, 37.11], [-2.68, 6.07, 36.77], [-0.94, 0.68, 59.81], [-2.67, 2.48, 59.56], [-2.67, 2.48, 57.73], [-2.67, 2.48, 55.91], [-0.94, 0.68, 55.7], [-2.67, 2.48, 53.52], [-4.4, 4.27, 53.3], [-0.94, 0.68, 51.48], [-0.94, 0.68, 49.65], [-2.67, 2.48, 49.43], [-0.94, 0.68, 47.23], [-2.67, 2.48, 47.01], [-2.67, 2.48, 45.18], [-2.67, 2.48, 43.35], [-0.94, 0.68, 43.13], [-2.67, 2.48, 40.93], [-4.4, 4.27, 40.74], [-0.95, 0.69, 38.92], [-0.95, 0.68, 37.11], [-2.68, 2.48, 36.7]], "largest_force_eV_per_A": 0.02}, "notes_on_the_results": {"warnings": ["The slab of Bi₂Se₃ carries a field. The values are less sure for that.", "Over the whole zone, and with spin–orbit coupling, HSE06 leaves Bi₂Se₃ next to no gap, so it has no band edges to line up."], "why_null": "Values of hse06_gap_eV, bare_ionisation_energy_eV, bare_electron_affinity_eV, valence_offset_eV, conduction_offset_eV, alignment and interface_dipole_eV that aren't known to be sound are left out."}, "run_times": ["structure search with the learned potential PET-MAD and D3 (195 atoms): 166 s on 16 vCPUs (AMD EPYC).", "r²SCAN+rVV10 potentials and edges of a bulk crystal in our DFT code, 2 runs (5 atoms): 7 to 10 s each on 16 vCPUs (Intel Xeon).", "HSE06 band edges of a bulk crystal in our DFT code, 2 runs (5 atoms): 6 to 9 s each on 16 vCPUs (AMD EPYC).", "r²SCAN+rVV10 relaxation of a slab in our DFT code, 3 runs (75 to 195 atoms): 70 to 1,364 s each on 16 vCPUs (AMD EPYC, Intel Xeon).", "r²SCAN+rVV10 single point of a slab in our DFT code, 3 runs (75 to 195 atoms): 30 to 878 s each on 16 vCPUs (AMD EPYC, Intel Xeon).", "HSE06 band edges of Bi₂Se₃, at listed points and over the zone, in our DFT code (5 atoms): 15 s on 16 vCPUs (AMD EPYC).", "HSE06 band edges of Bi₂Se₃ over the zone, without and with spin–orbit coupling, each started from r²SCAN, in our DFT code (5 atoms): 351 s on 16 vCPUs (Intel Xeon).", "HSE06 band edges of Ca₂ZnN₂, at listed points and over the zone, in our DFT code (5 atoms): 12 s on 16 vCPUs (AMD EPYC)."]}